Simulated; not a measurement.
{"formula": "BaSbO(BO3)", "space_group": "Pnma", "property": "orbital make-up of the electronic states", "method": {"name": "r²SCAN, with Löwdin's projections of the states", "program": "our DFT code", "known_error": "In our tests on 61 crystals, our DFT code and VASP agreed within 0.05 eV on a centre and 1 point on a share nine times in ten, but another choice of orbitals often changes a share by 10 to 60% of itself, and typically moves a centre by 0.1 eV, or by 0.3 for an early metal's d and 0.7 for a metal's p."}, "notes": ["Our DFT code projects the states on free atoms' orbitals, made orthogonal by Löwdin's method, and our own script averages over energy, so counts and shares are approximate.", "A shell's centre is the mean energy of the middle 80% of its filled states, over all its element's atoms, and its marks are the means around their 10% and 90% points. Its count includes its share of the bonds, so a formally empty shell has one too.", "What a shell has below the lowest energy that is counted, as in the 2s bands of N, O and F, is left out, so its count can be short.", "Energies are from the valence-band top, and states are counted down to −12 eV, or −17 for Ba 5p and Sb 5s. A shell may have gaps between its marks, so its centre is a mean and needn't be a level. Weight in a distant band can pull a mark far out, and the centre too.", "The shares of the highest filled and the lowest empty state are means over any states that are degenerate with them. Those within 0.3 eV can differ, since a flatter band nearby can outweigh that state.", "The rest of the states lies in shells that aren't named, such as most elements' outer s, or in no orbital, as between the atoms. Most metals' empty p shells aren't projected on, so their neighbours' counts and shares take in part of that weight.", "The empty d shell of Ba is projected on for the shares, and not for the counts.", "The d shell of Ba is wide enough to take in part of the neighbours' states, so its weight in the filled states can be too high.", "These states are calculated without spin–orbit coupling, which would split Ba 5p and Sb 5p.", "The remaining notes are on the crystal's structure and ground state.", "The gap in r²SCAN is typically 20 to 30% too narrow, by our tests."], "values": {"filled_shells": {"Ba 5p": {"electrons_per_atom": 5.9, "centre_eV": -10.62, "lower_mark_eV": -10.7, "upper_mark_eV": -9.7}, "Sb 5s": {"electrons_per_atom": 1.5, "centre_eV": -5.92, "lower_mark_eV": -8.3, "upper_mark_eV": -0.3}, "Sb 5p": {"electrons_per_atom": 1.6, "centre_eV": -2.87, "lower_mark_eV": -5.9, "upper_mark_eV": -0.3}, "B 2p": {"electrons_per_atom": 1.0, "centre_eV": -4.74, "lower_mark_eV": -6.5, "upper_mark_eV": -3.6}, "O 2p": {"electrons_per_atom": 5.0, "centre_eV": -2.78, "lower_mark_eV": -6.2, "upper_mark_eV": -0.8}}, "shares_within_0.3_eV_of_the_valence_band_top_percent": {"O 2p": 61, "Sb 5p": 17, "Sb 5s": 16, "Ba 5d": 2, "the rest": 3}, "shares_within_0.3_eV_of_the_conduction_band_bottom_percent": {"Sb 5p": 52, "Ba 5d": 15, "O 2p": 14, "B 2p": 1, "Sb 5s": 1, "the rest": 17}, "shares_of_the_highest_filled_state_percent": {"O 2p": 60, "Sb 5p": 18, "Sb 5s": 18, "Ba 5d": 2, "the rest": 2}, "shares_of_the_lowest_empty_state_percent": {"Sb 5p": 52, "Ba 5d": 17, "O 2p": 10, "B 2p": 2, "Sb 5s": 1, "the rest": 19}}, "structure": {"cell": {"a": 8.662, "b": 5.076, "c": 9.824}, "sites": [["Ba", "4c", 0.0063, 0.25, 0.1883], ["Sb", "4c", 0.1964, 0.25, 0.5523], ["B", "4c", 0.298, 0.25, 0.9511], ["O", "4c", 0.3036, 0.25, 0.0908], ["O", "4c", 0.4132, 0.25, 0.5802], ["O", "8d", 0.2061, 0.5101, 0.3856]], "relaxed_in": "r²SCAN", "starting_structure": "a guess, made by putting other elements into another crystal's structure, and relaxing or resizing it with learned potentials"}, "ground_state": {"method": "r²SCAN", "program": "our DFT code", "energy_above_hull_meV_per_atom": 0, "magnetic_order": "none"}, "notes_on_the_results": {"notes": ["The highest energy at which Ba 5p holds most of the states is −10.44 eV, and the next band begins 2.00 eV above that."]}, "run_times": {"this_property": ["Our DFT code, r²SCAN single point with density of states, 2 runs (28 atoms, 45 k-points, 462-point k-mesh for the density of states): 40 to 43 s each on 16 vCPUs (AMD EPYC).", "Of these, the runs added for the analysis of the shells (methods run: r²SCAN) used 11 vCPU-minutes.", "Of these, the runs added for the analysis of the band edges (methods run: r²SCAN) used 11 vCPU-minutes.", "A calculation may also rest on runs that weren't added for it."]}}